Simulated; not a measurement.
{"property": "nucleation of a metal on a surface: a small cluster", "metal": "Mo", "atoms": 2, "substrate": "Mo(110), with half a layer of O in threefold hollows (2×1)", "series": ["Mo clusters on Mo(110), with half a layer of O in threefold hollows (2×1), by the number of atoms", "Clusters of 2 atoms on Mo(110), with half a layer of O in threefold hollows (2×1), by the metal", "Clusters of 2 Mo atoms, by the substrate"], "slab": "The slab was cut from the bulk crystal, with 4 atomic layers. The lowest 2 are held at the bulk's places. Its cell has 72 atoms. The pattern of O is borrowed from W(110).", "method": "Plane-wave PAW DFT, with a dipole correction, a 3×3 k-mesh and 0.15 eV of Gaussian smearing, from which the energies are extrapolated to none. r²SCAN+rVV10 (cutoff 570 eV) chose the structures. RPBE (510 eV) and PBEsol (510 eV) relaxed those again wherever they give a value, with no wider search. All are on r²SCAN+rVV10's lattice. In the DFT code each final energy had a search for lower electronic states with collinear spins, which doesn't try every magnetic order. There is no spin–orbit, zero-point or thermal term, and no vibrations were calculated. The free atom is in each method's lowest state, which needn't be the real atom's.", "search": "The learned potentials PET-MAD-S v1.6.0 and PET-OMat-S v1.0.0 (with D3) and a third one relaxed 486 random, grown and altered starts, some of them as deep as the lone adatom, and any that split or came within 4.3 Å of its periodic image was dropped. r²SCAN+rVV10 at 450 eV on a 2×2 k-mesh shifted off Γ began to relax 11 of their low structures, and went on with 3, of which 2 had the full settings. A potential also chose some of the relaxations' steps, but every structure here ends on DFT's own forces (at most 0.06 eV/Å, or 0.08 in the other relaxed methods). The lone adatom was relaxed from a structure that another search had found.", "definitions": "On the learned potentials most of this metal's clusters break bonds of this surface, so flat and heaped ones aren't compared. The energies are of the lowest structure that was met by relaxing clusters onto the surface, and include any reaction, so the binding against free atoms is only a lower bound. A positive binding is a gain.", "known_errors": "This method missed our own marks against measurements. In r²SCAN+rVV10, dimers' binding on metals had a median error of 47% (0.09 eV; always guessing the measured median gives 34%), too strong in 6 of 14, with the right sign in 10 of 11 changes over 0.1 eV. Lone atoms' binding, nearly all on metals, had a median error of 26% (0.53 eV; always guessing the measured median gives 15%), too strong in 21 of 26, with the right sign in 48 of 62 changes over 0.1 eV. Whether the flat cluster of six is the lower gave the observed wetting in 50 of 59 pairs, and wrongly said 'wets' in 9 and 'does not wet' in 0, while guessing that metals alone are wetted gets 50. No nitride, silica or passivated face was among these. A search of twice the effort from another seed, on 5 random pairs of this sort, ended over 0.1 eV lower for 3 of 10 structures and as much higher for 1 (by at most 0.6 eV, or 4% of that one's binding against free atoms).", "doubts": ["Some of these results are doubtful; see the notes after them."], "energies_eV": {"binding per atom, against lone adatoms": {"r²SCAN+rVV10": 1.02, "RPBE": 1.01, "PBEsol": 1.01}, "energy per atom over the bulk metal": {"r²SCAN+rVV10": 1.17, "RPBE": 0.91, "PBEsol": 1.15}, "binding per atom, against free atoms": {"r²SCAN+rVV10": 4.82, "RPBE": 4.74, "PBEsol": 5.97}}, "agreement_on_the_sign": {"binding per atom, against lone adatoms": "all 3 methods agree"}, "structures_in_r²SCAN+rVV10": {"surface_cell_ang": [[10.89, 0.0], [-3.63, 10.27]], "lowest": {"shape": "a line", "distances_between_neighbours_ang": [2.83], "each_atom's_nearest_in_the_slab_ang": ["O 1.80, O 1.88", "O 1.91, O 2.04"], "heights_over_the_clean_slab's_highest_atom_but_H_ang": [0.91, 0.73], "slab_bonds_parted": {"Mo–O": 5}, "largest_move_of_a_slab_atom_but_H_ang": 2.24, "bader_charge_e": 1.79, "atoms'_Hirshfeld_moments_muB": [0.0, 0.0], "moment_of_the_cell_muB": 0.0, "work_function_eV": 5.0, "binding_within_the_cluster_lifted_off_and_frozen_eV": 1.3, "binding_of_that_frozen_cluster_to_the_slab_eV": 8.34, "distance_to_its_periodic_image_ang": 8.1, "atoms_from_its_middle_ang": ["Mo 0.56 -1.30 0.09", "Mo -0.56 1.30 -0.09"], "nearest_slab_atoms_ang": ["O 2.08 -2.24 0.24", "O -0.33 -0.08 1.21", "O -0.82 3.24 -0.69", "Mo -1.36 -0.04 -2.00", "Mo 1.40 -0.05 -1.96", "Mo 0.58 2.49 -2.05", "Mo -0.52 -2.60 -2.01", "Mo -2.31 2.53 -2.01", "Mo 2.36 -2.69 -1.72"]}}, "lone_adatom": {"binding_against_the_free_atom_eV": {"r²SCAN+rVV10": 3.8, "RPBE": 3.73, "PBEsol": 4.96}, "in_r²SCAN+rVV10": {"each_atom's_nearest_in_the_slab_ang": ["O 1.79, O 2.03"], "heights_over_the_clean_slab's_highest_atom_but_H_ang": [0.73], "slab_bonds_parted": {"Mo–O": 2}, "largest_move_of_a_slab_atom_but_H_ang": 1.61, "bader_charge_e": 0.9, "atoms'_Hirshfeld_moments_muB": [0.0], "moment_of_the_cell_muB": 0.0, "work_function_eV": 4.81}}, "free_atom's_unpaired_electrons": {"r²SCAN+rVV10": 6.0, "RPBE": 6.0, "PBEsol": 6.0}, "bulk_metal_cohesive_energy_eV": {"r²SCAN+rVV10": 5.99, "RPBE": 5.65, "PBEsol": 7.12}, "clean_slab_in_r²SCAN+rVV10": {"work_function_eV": 5.16}, "notes_on_the_results": {"doubts": ["On the learned potentials, bonds of the slab parted under 91% of the clusters of four that were let down on it. Such structures are many, so a lower one may well have been missed, for the lone adatom too."]}, "run_times": ["relaxations with a learned potential, and not DFT, 3 runs (73 to 74 atoms): 5 to 12 s each on one shared H100.", "search for a cluster's structures on the learned potential PET-MAD-S v1.6.0, 2 runs (73 to 74 atoms): 200 to 425 s each on 8 vCPUs (AMD EPYC, Intel Xeon).", "search for a cluster's structures on the learned potential PET-OMat-S v1.0.0, 2 runs (73 to 74 atoms): 518 to 969 s each on 8 vCPUs (Intel Xeon).", "r²SCAN+rVV10 points of a first look at a cluster, in the DFT code, 9 runs (73 to 74 atoms): 211 to 483 s each on 8 vCPUs (AMD EPYC, Intel Xeon).", "r²SCAN+rVV10 points of a first look at a cluster (first steps chosen on PET-MAD-S v1.6.0, corrected to them), in the DFT code, 5 runs (73 to 74 atoms): 224 to 539 s each on 8 vCPUs (AMD EPYC, Intel Xeon).", "r²SCAN+rVV10 points of a first look at a cluster (first steps chosen on PET-OMat-S v1.0.0, corrected to them), in the DFT code, 2 runs (73 to 74 atoms): 267 to 649 s each on 8 vCPUs (AMD EPYC, Intel Xeon).", "r²SCAN+rVV10 points that relax a cluster (first steps chosen on PET-MAD-S v1.6.0, corrected to them), in the DFT code, 2 runs (73 to 74 atoms): 149 to 309 s each on 8 vCPUs (AMD EPYC, Intel Xeon).", "r²SCAN+rVV10 points that relax a cluster, with the search for lower states (first steps chosen on PET-MAD-S v1.6.0, corrected to them), in the DFT code, 3 runs (73 to 74 atoms): 736 to 849 s each on 16 vCPUs (AMD EPYC).", "search for a cluster's structures at the lone adatom's depth, on the learned potential PET-MAD-S v1.6.0 (74 atoms): 79 s on 16 vCPUs (Intel Xeon).", "search for a cluster's structures at the lone adatom's depth, on the learned potential PET-OMat-S v1.0.0 (74 atoms): 138 s on 16 vCPUs (Intel Xeon).", "r²SCAN+rVV10 points of a first look at a cluster (first steps chosen on PET-MAD-S v1.6.0, corrected to them), in the DFT code, 2 runs (74 atoms): 22 to 26 s each on one H100.", "r²SCAN+rVV10 points of a first look at a cluster (first steps chosen on PET-OMat-S v1.0.0, corrected to them), in the DFT code (74 atoms): 52 s on one H100.", "r²SCAN+rVV10 points that relax a cluster (first steps chosen on PET-MAD-S v1.6.0, corrected to them), in the DFT code (74 atoms): 28 s on one H100.", "r²SCAN+rVV10 points that relax a cluster, with the search for lower states (first steps chosen on PET-MAD-S v1.6.0, corrected to them), in the DFT code (74 atoms): 57 s on one H100.", "RPBE points that relax a cluster, with the search for lower states (first steps chosen on PET-MAD-S v1.6.0, corrected to them), in the DFT code (74 atoms): 50 s on one H100.", "PBEsol points that relax a cluster, with the search for lower states (first steps chosen on PET-MAD-S v1.6.0, corrected to them), in the DFT code (74 atoms): 50 s on one H100.", "r²SCAN+rVV10 single points of a cluster lifted off its slab, with the search for lower states, in the DFT code (2 atoms): 15 s on one H100.", "r²SCAN+rVV10 relaxation of a clean slab (72 atoms): 692 s on 16 vCPUs (AMD EPYC).", "test of whether clusters break a slab's bonds, on the learned potential PET-MAD-S v1.6.0 (76 atoms): 141 s on 4 vCPUs (AMD EPYC).", "test of whether clusters break a slab's bonds, on the learned potential PET-OMat-S v1.0.0 (76 atoms): 191 s on 4 vCPUs (AMD EPYC).", "drawing of a cluster's random starts, 5 runs (73 to 75 atoms): 1 to 2 s each on 4 vCPUs (Intel Xeon).", "r²SCAN+rVV10 points that relax a cluster (first steps chosen on PET-OMat-S v1.0.0, corrected to them), in the DFT code (73 atoms): 540 s on 8 vCPUs (AMD EPYC).", "RPBE relaxation of a clean slab, 2 runs (72 atoms): 84 to 401 s each on 16 vCPUs (AMD EPYC).", "RPBE points that relax a cluster, with the search for lower states (first steps chosen on PET-MAD-S v1.6.0, corrected to them), in the DFT code (73 atoms): 535 s on 16 vCPUs (AMD EPYC).", "PBEsol relaxation of a clean slab, 2 runs (72 atoms): 57 to 295 s each on 16 vCPUs (AMD EPYC).", "PBEsol points that relax a cluster, with the search for lower states (first steps chosen on PET-MAD-S v1.6.0, corrected to them), in the DFT code (73 atoms): 353 s on 16 vCPUs (AMD EPYC).", "r²SCAN+rVV10 points that relax a cluster, with the search for lower states, in the DFT code (73 atoms): 47 s on one H100.", "RPBE points that relax a cluster, with the search for lower states, in the DFT code (73 atoms): 32 s on one H100.", "PBEsol points that relax a cluster, with the search for lower states, in the DFT code (73 atoms): 41 s on one H100.", "r²SCAN+rVV10 single point of a clean slab, with the search for lower states, in the DFT code (72 atoms): 1,004 s on 16 vCPUs (Intel Xeon).", "r²SCAN+rVV10 states of a free atom in the DFT code (1 atoms): 34 s on 8 vCPUs (AMD EPYC).", "r²SCAN+rVV10 relaxation of a bulk metal in the DFT code (1 atoms): 11 s on 8 vCPUs (AMD EPYC).", "RPBE single point of a clean slab, with the search for lower states, in the DFT code (72 atoms): 368 s on 16 vCPUs (AMD EPYC).", "RPBE states of a free atom in the DFT code (1 atoms): 12 s on 8 vCPUs (AMD EPYC).", "RPBE relaxation of a bulk metal in the DFT code (1 atoms): 7 s on 8 vCPUs (AMD EPYC).", "PBEsol single point of a clean slab, with the search for lower states, in the DFT code (72 atoms): 280 s on 16 vCPUs (AMD EPYC).", "PBEsol states of a free atom in the DFT code (1 atoms): 13 s on 8 vCPUs (AMD EPYC).", "PBEsol relaxation of a bulk metal in the DFT code (1 atoms): 8 s on 8 vCPUs (AMD EPYC)."]}